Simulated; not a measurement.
{"series": "Ordered monolayers: R = 1H,1H,2H,2H-perfluorodecyl; bare ZrN(100); 3.18 molecules per nm²", "what_changes": "the head", "about": "These values are gathered from the members' own records, and the series may have further members that aren't given here. A pair of members is compared in the methods that have both. The methods disagree on it if two put it in opposite orders, each by more than any stated margin, and it's otherwise too close to tell if one is within that margin. Signs are counted likewise. A percentage is null where the mean size is within the margin. Agreement between methods doesn't show that they're right.", "quantities": [{"quantity": "the energy of the equation, per molecule, in eV", "methods_and_checks": ["Plane-wave PAW DFT in VASP 6.6.1, at 0 K with no vibrations. rev-vdW-DF2 relaxed the structures, and r²SCAN+rVV10, optB88-vdW and BEEF-vdW are single points on those. This slab is thin: with four more planes, one layer's change of work function went from 0.13 to 0.28 eV, and the energy moved by at most 0.05 eV (4%). These calculations missed our marks against measured monolayers, as their changes of work function are off by 69 to 87%, mostly too negative, and their energies are unchecked. A second, harder search of 55 random layers found a packing over 0.1 eV lower for 3 of them, by up to 0.3 eV (16%). It moved their changes of work function, which depend strongly on the packing, by about 0.14 eV (12%) on average, and by up to 1.6 eV."], "members": [{"member": "R–COOH → RCOO* + ½ H₂", "rev-vdW-DF2": -3.5, "r²SCAN+rVV10": -3.92, "optB88-vdW": -4.19, "BEEF-vdW": -3.59}, {"member": "R–NH₂ → RNH₂*", "rev-vdW-DF2": -1.71, "r²SCAN+rVV10": -1.96, "optB88-vdW": -2.25, "BEEF-vdW": -1.55}, {"member": "R–PO(OH)₂ → RPO₃H* + ½ H₂", "rev-vdW-DF2": -4.33, "r²SCAN+rVV10": -4.8, "optB88-vdW": -5.03, "BEEF-vdW": -4.32}, {"member": "R–SH → RS* + ½ H₂", "rev-vdW-DF2": -2.45, "r²SCAN+rVV10": -2.82, "optB88-vdW": -3.03, "BEEF-vdW": -2.47}], "agreement": {"margin": 0.1, "all methods": {"on_each_member's_sign": {"agree": 4, "disagree": 0}, "on_each_pair's_order": {"agree": 6, "disagree": 0}}, "r²SCAN+rVV10 against rev-vdW-DF2": {"on_each_member's_sign": {"agree": 4, "disagree": 0}, "on_each_pair's_order": {"agree": 6, "disagree": 0}, "mean_difference": -0.377, "mean_absolute_difference_as_percent_of_the_mean_size": 12.6, "mean_absolute_difference_in_changes_between_members_as_percent_of_their_mean_size": 8.0}, "optB88-vdW against rev-vdW-DF2": {"on_each_member's_sign": {"agree": 4, "disagree": 0}, "on_each_pair's_order": {"agree": 6, "disagree": 0}, "mean_difference": -0.628, "mean_absolute_difference_as_percent_of_the_mean_size": 20.9, "mean_absolute_difference_in_changes_between_members_as_percent_of_their_mean_size": 6.6}, "BEEF-vdW against rev-vdW-DF2": {"on_each_member's_sign": {"agree": 4, "disagree": 0}, "on_each_pair's_order": {"agree": 6, "disagree": 0}, "mean_difference": 0.015, "mean_absolute_difference_as_percent_of_the_mean_size": 2.3, "mean_absolute_difference_in_changes_between_members_as_percent_of_their_mean_size": 8.8}}}, {"quantity": "the change of work function, in eV"}]}